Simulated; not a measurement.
{"material": "F-43m InP(110) on I-42d ZnGeAs₂(101)", "family": "junctions of semiconductors and insulators", "design": {"substrate": "ZnGeAs2", "film": "InP", "fit": 1}, "method": "One abrupt interface between two stoichiometric slabs in vacuum, at 0 K, with the film strained to the substrate. Indices are on the axes of each space group's standard setting. Each crystal was relaxed beforehand in r²SCAN+rVV10 in VASP. The learned potential PET-MAD ranked its faces and endings, and with D3 chose the arrangement, and but for magnetic metals and some other magnets set the film's thinning and inner displacements and each slab's far face, which DFT holds as they are. r²SCAN+rVV10 in our DFT code (PAW, 480 eV, dipole correction) relaxed up to 6 Å on each side of the interface, and the same atoms of each slab alone, for up to three pairs of endings. The values are those of the pair with the highest work of separation less the cost of its two cuts, which is the potential's less what the bare slabs gain in DFT. Band edges are those of the unstrained bulk crystals in HSE06, plus any spin–orbit shift from r²SCAN in VASP, lined up by the atoms' potentials in each slab's middle, and followed to the interface along any field there.", "check_against_measurements": {"summary": "The valence offsets were compared with published measurements on 103 pairs, whatever face was measured, and the conduction offsets on 40, many of them derived from measured gaps. They were 0.91 and 0.93 eV off (root mean square). Half of the valence offsets were within 0.38 eV, but 19 missed by over 1 eV, and the worst by 3.9 eV. Sorted afterwards, those with a face that is said to be made neutral by a partly filled plane, or with a warning of a field, did no better than predicting no change, and those with a gap of over 6 eV were about 1.2 eV off. The work and the dipole are unchecked. About a fifth of the library was added after this comparison: most of its magnets, ordered alloys and semimetals, every crystal of over 24 atoms, and those with Pr, Nd or a noble gas.", "properties": {"valence offset": {"bar": "missed, with a mean error in a change of 0.92 eV, against a bar of 0.35 and 1.76 for predicting no change", "least_change_taken_as_resolved": "0.95 eV"}, "conduction offset": {"bar": "missed, with a mean error in a change of 0.70 eV, against a bar of 0.35 and 1.42 for predicting no change", "least_change_taken_as_resolved": "0.95 eV"}}}, "known_limit": "Our DFT code often warns that a k-mesh, which is shifted off Γ, lacks the crystal's symmetry. For 107 bulk crystals with that warning, the HSE06 gaps were within 0.1 eV of VASP's. Its effect on the slabs is untested.", "warnings": ["Nothing tests how far the two crystals would react in time, or whether this interface could be grown. Other faces, endings or oxygen contents can give very different values."], "caution": "Some of these results are doubtful; see the notes after them.", "substrate": {"formula": "ZnGeAs2", "space_group": "I-42d", "lattice_lengths_A": [5.655, 5.655, 11.166], "face": "(101)", "cells_in_the_ending": 2, "outer_planes_before_relaxing": "Zn, As at 0.6 Å, Zn at 1.3 Å, As₂ at 1.9 Å", "on_the_relaxed_bare_face": "each element's outermost atom lies at a depth of 0.0 Å for As, 0.5 Å for Zn and 2.1 Å for Ge", "hse06_gap_eV": 1.02, "r2scan_rvv10_gap_without_spin_orbit_coupling_eV": 0.65, "spin_orbit_coupling_included": true, "bare_ionisation_energy_eV": 4.98, "bare_electron_affinity_eV": 3.95}, "film": {"formula": "InP", "space_group": "F-43m", "lattice_lengths_A": [5.886, 5.886, 5.886], "face": "(110)", "cells_in_the_ending": 1, "outer_planes_before_relaxing": "InP, InP at 2.1 Å", "on_the_relaxed_bare_face": "each element's outermost atom lies at a depth of 0.0 Å for P and 0.7 Å for In", "note": "The lattice lengths are the unstrained crystal's, and the bare levels the strained film's.", "hse06_gap_eV": 1.38, "r2scan_rvv10_gap_without_spin_orbit_coupling_eV": 1.06, "spin_orbit_coupling_included": true, "bare_ionisation_energy_eV": 5.56, "bare_electron_affinity_eV": 4.18}, "fit": "3 cells of InP(110) on 2 of ZnGeAs₂(101), with [001] along [010], in 70.8 Å² and 146 atoms; the film is strained by +0.2% and −3.9% in the plane and +1.9% along its normal", "values": {"valence_offset_eV": -0.48, "conduction_offset_eV": -0.11, "work_of_separation_J_per_m2": 0.88, "shortest_distance_across_A": 2.25, "interface_dipole_eV": 0.11, "alignment": "between types I and II, as the two conduction edges are nearly level"}, "standard_errors": {}, "definitions": {"valence_offset_eV": "The film's valence edge less the substrate's.", "conduction_offset_eV": "The film's conduction edge less the substrate's.", "work_of_separation_J_per_m2": "The energy to part the interface into two relaxed slabs, with the film still strained.", "shortest_distance_across_A": "The shortest distance between an atom of the substrate and one of the film.", "interface_dipole_eV": "How far joining raises the film's levels against the substrate's, from where a common vacuum level puts them."}, "search": ["the learned potential PET-MAD, with D3's dispersion, relaxed 32 placings, and has a work of separation of 0.94 J/m² for this one", "ZnGeAs₂(101) is made neutral by a partly filled outer plane, and ends, before relaxing and in 2 cells of its face, in Zn, As at 0.6 Å, Zn at 1.3 Å, As₂ at 1.9 Å", "InP ends, before relaxing and in one cell of its face, in InP, InP at 2.1 Å"], "other_endings": [], "bonding": "shortest distance across 2.25 Å (P–Zn, the film's atom first); contacts within 1.17 times their covalent radii and 0.7 Å of both atoms' shortest: P–Zn 1.4 per nm² at 2.25 Å, P–As 2.8 per nm² at 2.30–2.38 Å, In–Zn 1.4 per nm² at 2.49 Å, In–As 1.4 per nm² at 2.76 Å, In–Ge 1.4 per nm² at 2.82 Å", "structure": {"cell_A": [[5.655, 0.0, 0.0], [0.0, 12.516, 0.0], [0.0, 0.0, 61.44]], "symbols": "Zn As Zn As As Ge Ge As As Ge Ge As As Zn Zn As As Zn Zn As As Ge Ge As As Ge Ge As As Zn Zn As As Zn Zn As As Ge Ge As As Ge Ge As As Zn Zn As As Zn Zn As As Ge Ge As As Ge Ge As As Zn Zn As As Zn Zn As As Ge Ge As As Ge Ge As As Zn As Zn In P In P In P In P In P In P In P In P In P In P In P In P In P In P In P In P In P In P In P In P In P In P In P In P In P In P In P In P In P In P In P In P In P", "substrate_atoms": 80, "positions_from_the_learned_potential_A": [[0.07, 0.33, 7.22], [1.78, 1.78, 6.7], [0.45, 3.4, 7.93], [4.09, 11.47, 8.16], [1.59, 5.56, 8.07], [2.82, 0.98, 8.76], [0.31, 7.19, 9.27], [1.46, 9.24, 9.17], [4.26, 2.87, 9.43], [5.64, 11.01, 10.02], [2.86, 4.76, 10.01], [1.41, 0.39, 10.69], [4.17, 6.7, 10.74], [0.03, 2.29, 11.32], [2.75, 8.64, 11.24], [4.24, 10.44, 11.94], [1.43, 4.19, 11.93], [2.83, 12.32, 12.56], [0.0, 6.06, 12.56], [4.24, 1.69, 13.2], [1.41, 7.95, 13.2], [2.83, 3.57, 13.82], [0.0, 9.83, 13.82], [1.41, 11.72, 14.46], [4.24, 5.46, 14.46], [0.0, 1.08, 15.09], [2.83, 7.34, 15.09], [1.41, 2.97, 15.71], [4.24, 9.22, 15.71], [0.0, 4.85, 16.35], [2.83, 11.11, 16.35], [4.24, 0.48, 16.98], [1.42, 6.74, 16.98], [2.83, 2.36, 17.61], [0.0, 8.62, 17.61], [4.24, 4.25, 18.24], [1.41, 10.5, 18.24], [2.83, 6.13, 18.87], [0.0, 12.39, 18.87], [1.41, 1.75, 19.5], [4.24, 8.01, 19.5], [0.0, 3.64, 20.13], [2.83, 9.9, 20.13], [1.41, 5.52, 20.76], [4.24, 11.78, 20.76], [0.0, 7.41, 21.39], [2.83, 1.15, 21.39], [4.24, 3.03, 22.02], [1.42, 9.29, 22.02], [2.83, 4.92, 22.65], [0.0, 11.17, 22.65], [4.24, 6.8, 23.29], [1.41, 0.54, 23.29], [2.83, 8.68, 23.91], [0.0, 2.43, 23.91], [1.41, 4.31, 24.55], [4.24, 10.57, 24.55], [0.0, 6.19, 25.18], [2.83, 12.45, 25.18], [1.41, 8.08, 25.8], [4.24, 1.82, 25.8], [0.03, 9.98, 26.37], [2.82, 3.68, 26.47], [4.27, 5.54, 27.11], [1.36, 11.88, 27.04], [2.85, 7.44, 27.65], [0.02, 1.29, 27.71], [4.22, 9.37, 28.18], [1.49, 3.09, 28.49], [2.82, 11.25, 28.86], [0.06, 4.94, 29.02], [1.42, 6.87, 29.54], [4.08, 0.72, 29.51], [5.62, 8.77, 30.06], [2.67, 2.43, 30.59], [1.37, 10.63, 30.71], [4.24, 4.41, 31.03], [3.02, 6.5, 31.34], [4.09, 8.61, 31.9], [5.23, 12.16, 31.21], [0.91, 10.35, 54.09], [5.34, 12.44, 54.74], [4.15, 12.43, 52.46], [2.72, 10.35, 52.35], [1.31, 10.35, 50.23], [5.52, 12.43, 50.28], [4.16, 12.43, 48.14], [2.73, 10.35, 48.14], [1.33, 10.34, 46.02], [5.55, 12.43, 46.02], [4.16, 12.43, 43.9], [2.73, 10.35, 43.9], [1.33, 10.34, 41.77], [5.55, 12.43, 41.77], [4.16, 12.43, 39.65], [2.73, 10.35, 39.65], [1.33, 10.37, 37.54], [5.56, 12.46, 37.54], [4.14, 0.02, 35.45], [2.85, 10.35, 35.49], [1.42, 10.29, 33.45], [5.62, 12.4, 33.41], [0.91, 2.01, 54.09], [5.34, 4.09, 54.74], [4.15, 4.09, 52.46], [2.72, 2.0, 52.35], [1.31, 2.0, 50.23], [5.52, 4.09, 50.28], [4.16, 4.09, 48.14], [2.73, 2.0, 48.14], [1.33, 2.0, 46.02], [5.55, 4.09, 46.02], [4.16, 4.09, 43.9], [2.73, 2.0, 43.9], [1.33, 2.0, 41.77], [5.55, 4.09, 41.77], [4.16, 4.09, 39.65], [2.73, 2.0, 39.65], [1.35, 2.03, 37.51], [5.51, 4.06, 37.47], [4.13, 4.09, 35.32], [2.65, 2.05, 35.27], [1.36, 1.97, 33.02], [5.46, 4.03, 33.06], [0.91, 6.18, 54.09], [5.34, 8.26, 54.74], [4.15, 8.26, 52.46], [2.72, 6.18, 52.35], [1.31, 6.18, 50.23], [5.52, 8.26, 50.28], [4.16, 8.26, 48.14], [2.73, 6.17, 48.14], [1.33, 6.17, 46.02], [5.55, 8.26, 46.02], [4.16, 8.26, 43.9], [2.73, 6.17, 43.9], [1.33, 6.17, 41.77], [5.55, 8.26, 41.77], [4.16, 8.26, 39.65], [2.73, 6.17, 39.65], [1.31, 6.12, 37.58], [5.6, 8.25, 37.6], [4.15, 8.19, 35.56], [2.67, 6.14, 35.45], [1.41, 6.07, 33.22], [5.65, 8.17, 33.52]], "relaxed_positions_A": [[0.07, 0.33, 7.22], [1.78, 1.78, 6.7], [0.45, 3.4, 7.93], [4.09, 11.47, 8.16], [1.59, 5.56, 8.07], [2.82, 0.98, 8.76], [0.31, 7.19, 9.27], [1.46, 9.24, 9.17], [4.26, 2.87, 9.43], [5.64, 11.01, 10.02], [2.86, 4.76, 10.01], [1.41, 0.39, 10.69], [4.17, 6.7, 10.74], [0.03, 2.29, 11.32], [2.75, 8.64, 11.24], [4.24, 10.44, 11.94], [1.43, 4.19, 11.93], [2.83, 12.32, 12.56], [0.0, 6.06, 12.56], [4.24, 1.69, 13.2], [1.41, 7.95, 13.2], [2.83, 3.57, 13.82], [0.0, 9.83, 13.82], [1.41, 11.72, 14.46], [4.24, 5.46, 14.46], [0.0, 1.08, 15.09], [2.83, 7.34, 15.09], [1.41, 2.97, 15.71], [4.24, 9.22, 15.71], [0.0, 4.85, 16.35], [2.83, 11.11, 16.35], [4.24, 0.48, 16.98], [1.42, 6.74, 16.98], [2.83, 2.36, 17.61], [0.0, 8.62, 17.61], [4.24, 4.25, 18.24], [1.41, 10.5, 18.24], [2.83, 6.13, 18.87], [0.0, 12.39, 18.87], [1.41, 1.75, 19.5], [4.24, 8.01, 19.5], [0.0, 3.64, 20.13], [2.83, 9.9, 20.13], [1.41, 5.52, 20.76], [4.24, 11.78, 20.76], [0.0, 7.41, 21.39], [2.83, 1.15, 21.39], [4.24, 3.03, 22.02], [1.42, 9.29, 22.02], [2.83, 4.92, 22.65], [0.0, 11.17, 22.65], [4.24, 6.8, 23.29], [1.41, 0.54, 23.29], [2.83, 8.68, 23.91], [0.0, 2.43, 23.91], [1.41, 4.31, 24.55], [4.24, 10.57, 24.55], [0.0, 6.19, 25.18], [2.83, 12.45, 25.18], [1.41, 8.08, 25.8], [4.24, 1.82, 25.8], [0.03, 9.98, 26.38], [2.83, 3.69, 26.47], [4.28, 5.55, 27.12], [1.37, 11.87, 27.04], [2.84, 7.43, 27.65], [0.05, 1.31, 27.71], [4.23, 9.37, 28.19], [1.52, 3.1, 28.49], [2.84, 11.25, 28.87], [0.06, 4.93, 29.04], [1.42, 6.88, 29.54], [4.09, 0.73, 29.51], [5.62, 8.78, 30.06], [2.67, 2.44, 30.58], [1.38, 10.64, 30.71], [4.2, 4.42, 31.02], [2.99, 6.51, 31.38], [4.09, 8.62, 31.9], [5.19, 12.14, 31.22], [0.9, 10.35, 54.12], [5.33, 12.44, 54.77], [4.14, 12.43, 52.48], [2.7, 10.35, 52.38], [1.29, 10.35, 50.25], [5.51, 12.43, 50.31], [4.14, 12.43, 48.17], [2.71, 10.34, 48.17], [1.32, 10.34, 46.05], [5.54, 12.43, 46.05], [4.14, 12.43, 43.92], [2.71, 10.34, 43.92], [1.32, 10.34, 41.8], [5.54, 12.43, 41.8], [4.14, 12.43, 39.68], [2.71, 10.34, 39.68], [1.32, 10.36, 37.55], [5.54, 12.46, 37.56], [4.13, 0.02, 35.45], [2.84, 10.35, 35.5], [1.42, 10.25, 33.44], [5.63, 12.37, 33.42], [0.9, 2.01, 54.12], [5.33, 4.09, 54.77], [4.14, 4.09, 52.48], [2.7, 2.0, 52.38], [1.29, 2.0, 50.25], [5.51, 4.09, 50.31], [4.14, 4.09, 48.17], [2.71, 2.0, 48.17], [1.32, 2.0, 46.05], [5.54, 4.09, 46.05], [4.14, 4.09, 43.92], [2.71, 2.0, 43.92], [1.32, 2.0, 41.8], [5.54, 4.09, 41.8], [4.14, 4.09, 39.68], [2.71, 2.0, 39.68], [1.33, 2.02, 37.52], [5.49, 4.06, 37.49], [4.09, 4.1, 35.33], [2.62, 2.05, 35.29], [1.34, 1.98, 33.02], [5.4, 4.02, 33.04], [0.9, 6.18, 54.12], [5.33, 8.26, 54.77], [4.14, 8.26, 52.48], [2.7, 6.17, 52.38], [1.29, 6.17, 50.25], [5.51, 8.26, 50.31], [4.14, 8.26, 48.17], [2.71, 6.17, 48.17], [1.32, 6.17, 46.05], [5.54, 8.26, 46.05], [4.14, 8.26, 43.92], [2.71, 6.17, 43.92], [1.32, 6.17, 41.8], [5.54, 8.26, 41.8], [4.14, 8.26, 39.68], [2.71, 6.17, 39.68], [1.3, 6.11, 37.6], [5.59, 8.24, 37.62], [4.16, 8.19, 35.56], [2.65, 6.16, 35.49], [1.41, 6.01, 33.25], [5.65, 8.14, 33.52]], "largest_force_eV_per_A": 0.017}, "notes_on_the_results": {"warnings": ["ZnGeAs₂'s bare levels, and so the dipole, are those of its partly filled plane, and may be far from a real surface's. So may the line-up, where the crystals hardly bond.", "The joined cell has rearranged, moving an atom of Zn in ZnGeAs₂ by 3.5 Å, and another search could end elsewhere."]}, "run_times": ["structure search with the learned potential PET-MAD and D3 (146 atoms): 402 s on 16 vCPUs (AMD EPYC).", "r²SCAN+rVV10 potentials and edges of a bulk crystal in our DFT code, 2 runs (2 to 8 atoms): 7 to 13 s each on 16 vCPUs (Intel Xeon).", "HSE06 band edges of a bulk crystal in our DFT code, 2 runs (2 to 8 atoms): 19 to 28 s each on 16 vCPUs (Intel Xeon).", "r²SCAN+rVV10 relaxation of a slab in our DFT code, 3 runs (66 to 146 atoms): 90 to 662 s each on 16 vCPUs (AMD EPYC, Intel Xeon).", "r²SCAN+rVV10 single point of a slab in our DFT code, 3 runs (66 to 146 atoms): 32 to 259 s each on 16 vCPUs (AMD EPYC, Intel Xeon)."]}